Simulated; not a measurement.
{"material": "I-42d ZnSnP₂(110) on F-43m ScPtSb(110)", "family": "junctions of semiconductors and insulators", "design": {"substrate": "ScPtSb", "film": "ZnSnP2", "fit": 1}, "method": "One abrupt interface between two stoichiometric slabs in vacuum, at 0 K, with the film strained to the substrate. Indices are on the axes of each space group's standard setting. Each crystal was relaxed beforehand in r²SCAN+rVV10 in VASP. The learned potential PET-MAD ranked its faces and endings, and with D3 chose the arrangement, and but for magnetic metals and some other magnets set the film's thinning and inner displacements and each slab's far face, which DFT holds as they are. r²SCAN+rVV10 in our DFT code (PAW, 480 eV, dipole correction) relaxed up to 6 Å on each side of the interface, and the same atoms of each slab alone, for up to three pairs of endings. The values are those of the pair with the highest work of separation less the cost of its two cuts, which is the potential's less what the bare slabs gain in DFT. Band edges are those of the unstrained bulk crystals in HSE06, plus any spin–orbit shift from r²SCAN in VASP, lined up by the atoms' potentials in each slab's middle, and followed to the interface along any field there.", "check_against_measurements": {"summary": "The valence offsets were compared with published measurements on 103 pairs, whatever face was measured, and the conduction offsets on 40, many of them derived from measured gaps. They were 0.91 and 0.93 eV off (root mean square). Half of the valence offsets were within 0.38 eV, but 19 missed by over 1 eV, and the worst by 3.9 eV. Sorted afterwards, those with a face that is said to be made neutral by a partly filled plane, or with a warning of a field, did no better than predicting no change, and those with a gap of over 6 eV were about 1.2 eV off. The work and the dipole are unchecked. About a fifth of the library was added after this comparison: most of its magnets, ordered alloys and semimetals, every crystal of over 24 atoms, and those with Pr, Nd or a noble gas.", "properties": {"valence offset": {"bar": "missed, with a mean error in a change of 0.92 eV, against a bar of 0.35 and 1.76 for predicting no change", "least_change_taken_as_resolved": "0.95 eV"}, "conduction offset": {"bar": "missed, with a mean error in a change of 0.70 eV, against a bar of 0.35 and 1.42 for predicting no change", "least_change_taken_as_resolved": "0.95 eV"}}}, "known_limit": "Our DFT code often warns that a k-mesh, which is shifted off Γ, lacks the crystal's symmetry. For 107 bulk crystals with that warning, the HSE06 gaps were within 0.1 eV of VASP's. Its effect on the slabs is untested.", "warnings": ["Nothing tests how far the two crystals would react in time, or whether this interface could be grown. Other faces, endings or oxygen contents can give very different values."], "caution": "Some of these results are doubtful; see the notes after them.", "substrate": {"formula": "ScPtSb", "space_group": "F-43m", "lattice_lengths_A": [6.338, 6.338, 6.338], "face": "(110)", "cells_in_the_ending": 1, "outer_planes_before_relaxing": "ScPtSb, ScPtSb at 2.2 Å", "on_the_relaxed_bare_face": "each element's outermost atom lies at a depth of 0.0 Å for Sb, 0.3 Å for Sc and 0.4 Å for Pt", "hse06_gap_eV": 0.78, "r2scan_rvv10_gap_without_spin_orbit_coupling_eV": 0.75, "spin_orbit_coupling_included": true, "bare_ionisation_energy_eV": 4.0, "bare_electron_affinity_eV": 3.23}, "film": {"formula": "ZnSnP2", "space_group": "I-42d", "lattice_lengths_A": [5.631, 5.631, 11.285], "face": "(110)", "cells_in_the_ending": 1, "outer_planes_before_relaxing": "ZnSnP₂, ZnSnP₂ at 2.1 Å", "on_the_relaxed_bare_face": "each element's outermost atom lies at a depth of 0.0 Å for P, 0.7 Å for Sn and 0.7 Å for Zn", "note": "The lattice lengths are the unstrained crystal's, and the bare levels the strained film's.", "hse06_gap_eV": 1.72, "r2scan_rvv10_gap_without_spin_orbit_coupling_eV": 1.29, "spin_orbit_coupling_included": true, "bare_ionisation_energy_eV": 5.55, "bare_electron_affinity_eV": 3.84}, "fit": "2 cells of ZnSnP₂(110) on 3 of ScPtSb(110), with [1-10] along [1-1-2], in 85.2 Å² and 186 atoms; the film is strained by −2.5% and −2.7% in the plane and +1.9% along its normal", "values": {"valence_offset_eV": -0.72, "conduction_offset_eV": 0.21, "work_of_separation_J_per_m2": 1.37, "shortest_distance_across_A": 2.43, "interface_dipole_eV": 0.83, "alignment": "straddling (type I), with the lower conduction edge in ScPtSb and the higher valence edge in ScPtSb"}, "standard_errors": {}, "definitions": {"valence_offset_eV": "The film's valence edge less the substrate's.", "conduction_offset_eV": "The film's conduction edge less the substrate's.", "work_of_separation_J_per_m2": "The energy to part the interface into two relaxed slabs, with the film still strained.", "shortest_distance_across_A": "The shortest distance between an atom of the substrate and one of the film.", "interface_dipole_eV": "How far joining raises the film's levels against the substrate's, from where a common vacuum level puts them."}, "search": ["the learned potential PET-MAD, with D3's dispersion, relaxed 32 placings, and has a work of separation of 1.53 J/m² for this one", "ScPtSb ends, before relaxing and in one cell of its face, in ScPtSb, ScPtSb at 2.2 Å", "ZnSnP₂ ends, before relaxing and in one cell of its face, in ZnSnP₂, ZnSnP₂ at 2.1 Å"], "other_endings": [], "bonding": "shortest distance across 2.43 Å (P–Pt, the film's atom first); contacts within 1.17 times their covalent radii and 0.7 Å of both atoms' shortest: P–Pt 1.2 per nm² at 2.43 Å, P–Sc 3.5 per nm² at 2.53–3.02 Å, Sn–Pt 2.3 per nm² at 2.61–2.73 Å, P–Sb 1.2 per nm² at 2.67 Å, Zn–Sb 1.2 per nm² at 2.82 Å, Sn–Sc 1.2 per nm² at 3.05 Å, Zn–Sc 2.3 per nm² at 3.07–3.09 Å, Sn–Sb 1.2 per nm² at 3.23 Å", "structure": {"cell_A": [[4.482, 6.338, 0.0], [-8.964, 6.338, 0.0], [0.0, 0.0, 60.48]], "symbols": "Sc Pt Sb Sc Pt Sb Sc Pt Sb Sc Pt Sb Sc Pt Sb Sc Pt Sb Sc Pt Sb Sc Pt Sb Sc Pt Sb Sc Pt Sb Sc Pt Sb Sc Pt Sb Sc Pt Sb Sc Pt Sb Sc Pt Sb Sc Pt Sb Sc Pt Sb Sc Pt Sb Sc Pt Sb Sc Pt Sb Sc Pt Sb Sc Pt Sb Sc Pt Sb Sc Pt Sb Sc Pt Sb Sc Pt Sb Sc Pt Sb Sc Pt Sb Sc Pt Sb Sc Pt Sb P Zn Sn P P Zn Sn P P Zn Sn P P Zn Sn P P Zn Sn P P Zn Sn P P Zn Sn P P Zn Sn P P Zn Sn P P Zn Sn P P Zn Sn P P Zn Sn P P Zn Sn P P Zn Sn P P Zn Sn P P Zn Sn P P Zn Sn P P Zn Sn P P Zn Sn P P Zn Sn P P Zn Sn P P Zn Sn P P Zn Sn P P Zn Sn P", "substrate_atoms": 90, "positions_from_the_learned_potential_A": [[-2.24, 9.42, 7.87], [-4.48, 7.84, 7.96], [-2.24, 6.24, 7.59], [-4.48, 6.32, 10.01], [-2.24, 11.08, 10.02], [-4.48, 9.52, 10.02], [-2.24, 9.51, 12.26], [-4.48, 7.92, 12.26], [-2.24, 6.34, 12.26], [-4.48, 6.34, 14.5], [-2.24, 11.09, 14.5], [-4.48, 9.51, 14.5], [-2.24, 9.51, 16.74], [-4.48, 7.92, 16.74], [-2.24, 6.34, 16.74], [-4.48, 6.34, 18.98], [-2.24, 11.09, 18.98], [-4.48, 9.51, 18.98], [-2.24, 9.51, 21.22], [-4.48, 7.92, 21.22], [-2.24, 6.34, 21.22], [-4.48, 6.33, 23.46], [-2.25, 11.08, 23.45], [-4.47, 9.5, 23.46], [-2.26, 9.51, 25.73], [-4.48, 7.91, 25.71], [-2.23, 6.38, 25.7], [-4.49, 6.21, 28.07], [-2.45, 11.18, 27.79], [-4.65, 9.47, 27.97], [-6.72, 9.42, 7.87], [0.0, 1.5, 7.96], [-6.72, 6.24, 7.59], [-4.48, 12.66, 10.01], [2.24, 4.74, 10.02], [0.0, 3.18, 10.02], [2.24, 3.17, 12.26], [0.0, 1.58, 12.26], [-6.72, 6.34, 12.26], [0.0, 0.0, 14.5], [2.24, 4.75, 14.5], [-0.0, 3.17, 14.5], [2.24, 3.17, 16.74], [-0.0, 1.58, 16.74], [-6.72, 6.34, 16.74], [0.0, 0.0, 18.98], [2.24, 4.75, 18.98], [-0.0, 3.17, 18.98], [2.24, 3.17, 21.22], [-0.0, 1.58, 21.22], [-6.72, 6.34, 21.22], [-4.48, 12.66, 23.45], [2.24, 4.75, 23.45], [-0.0, 3.16, 23.46], [-6.68, 9.5, 25.66], [-0.01, 1.54, 25.7], [-6.71, 6.35, 25.66], [4.36, 6.4, 28.06], [2.2, 4.85, 27.91], [0.07, 3.23, 27.73], [-2.24, 3.08, 7.87], [0.0, 7.84, 7.96], [2.24, 6.24, 7.59], [0.0, 6.32, 10.01], [-2.24, 4.74, 10.02], [-4.48, 3.18, 10.02], [-2.24, 3.17, 12.26], [-0.0, 7.92, 12.26], [2.24, 6.34, 12.26], [-0.0, 6.34, 14.5], [-2.24, 4.75, 14.5], [0.0, 9.51, 14.5], [-2.24, 3.17, 16.74], [-0.0, 7.92, 16.74], [2.24, 6.34, 16.74], [-0.0, 6.34, 18.98], [-2.24, 4.75, 18.98], [0.0, 9.51, 18.98], [-2.24, 3.17, 21.22], [-0.0, 7.92, 21.22], [2.24, 6.34, 21.22], [0.0, 6.35, 23.45], [-2.24, 4.77, 23.45], [-4.48, 3.18, 23.45], [-2.25, 3.19, 25.67], [0.0, 7.96, 25.69], [2.22, 6.34, 25.69], [0.01, 6.52, 27.99], [-2.12, 4.82, 27.84], [-4.35, 3.18, 27.99], [0.77, 8.65, 52.82], [0.92, 1.42, 52.19], [-3.48, 4.7, 52.24], [-3.59, 11.92, 52.89], [-2.63, 8.88, 50.65], [-2.78, 11.23, 50.74], [-4.95, 8.0, 50.6], [-5.01, 5.52, 50.47], [-3.84, 11.89, 48.68], [-3.82, 4.84, 48.54], [0.65, 1.69, 48.54], [0.74, 8.85, 48.46], [-4.88, 5.7, 46.62], [-4.96, 8.02, 46.53], [-2.72, 11.2, 46.53], [-2.74, 8.72, 46.44], [0.62, 8.72, 44.59], [0.65, 1.68, 44.5], [-3.84, 4.86, 44.5], [-3.76, 12.04, 44.41], [-2.64, 8.87, 42.56], [-2.71, 11.19, 42.47], [-4.96, 8.03, 42.47], [-4.98, 5.55, 42.38], [-3.86, 11.89, 40.53], [-3.84, 4.85, 40.44], [0.64, 1.69, 40.44], [0.73, 8.87, 40.35], [-4.88, 5.7, 38.51], [-4.96, 8.02, 38.41], [-2.72, 11.2, 38.42], [-2.74, 8.72, 38.32], [0.62, 8.72, 36.48], [0.65, 1.68, 36.39], [-3.84, 4.86, 36.39], [-3.76, 12.04, 36.29], [-2.68, 8.88, 34.51], [-2.82, 11.2, 34.31], [-5.01, 8.08, 34.32], [-5.09, 5.59, 34.33], [-3.94, 11.8, 32.29], [-3.84, 4.9, 32.51], [0.68, 1.6, 32.21], [0.74, 8.9, 32.3], [-4.68, 5.79, 30.57], [-4.66, 8.11, 30.48], [-2.42, 11.05, 30.39], [-2.37, 8.53, 30.3], [-5.96, 8.65, 52.82], [-1.32, 7.76, 52.19], [3.24, 4.7, 52.24], [-1.35, 5.58, 52.89], [-0.39, 2.55, 50.65], [-0.54, 4.89, 50.74], [1.78, 8.0, 50.6], [1.71, 5.52, 50.47], [-1.6, 5.55, 48.68], [2.9, 4.84, 48.54], [-1.59, 8.03, 48.54], [-5.98, 8.85, 48.46], [1.85, 5.7, 46.62], [1.77, 8.02, 46.53], [-0.48, 4.86, 46.53], [-0.5, 2.39, 46.44], [-6.1, 8.72, 44.59], [-1.6, 8.02, 44.5], [2.88, 4.86, 44.5], [-1.51, 5.7, 44.41], [-0.39, 2.53, 42.56], [-0.47, 4.85, 42.47], [1.76, 8.03, 42.47], [1.74, 5.55, 42.38], [-1.62, 5.56, 40.53], [2.89, 4.85, 40.44], [-1.6, 8.03, 40.44], [-6.0, 8.87, 40.35], [1.85, 5.7, 38.51], [1.77, 8.02, 38.41], [-0.48, 4.86, 38.42], [-0.5, 2.39, 38.32], [-6.1, 8.72, 36.48], [-1.6, 8.02, 36.39], [2.88, 4.86, 36.39], [-1.51, 5.7, 36.29], [-0.31, 2.45, 34.4], [-0.37, 4.76, 34.46], [1.81, 8.03, 34.37], [1.79, 5.56, 34.23], [-1.61, 5.46, 32.66], [2.71, 4.98, 32.09], [-1.55, 7.93, 32.5], [-6.02, 8.98, 32.16], [1.49, 5.65, 30.08], [1.47, 8.02, 30.23], [-1.04, 4.85, 30.31], [-0.63, 2.21, 30.08]], "relaxed_positions_A": [[-2.24, 9.42, 7.87], [-4.48, 7.84, 7.96], [-2.24, 6.24, 7.59], [-4.48, 6.32, 10.01], [-2.24, 11.08, 10.02], [-4.48, 9.52, 10.02], [-2.24, 9.51, 12.26], [-4.48, 7.92, 12.26], [-2.24, 6.34, 12.26], [-4.48, 6.34, 14.5], [-2.24, 11.09, 14.5], [-4.48, 9.51, 14.5], [-2.24, 9.51, 16.74], [-4.48, 7.92, 16.74], [-2.24, 6.34, 16.74], [-4.48, 6.34, 18.98], [-2.24, 11.09, 18.98], [-4.48, 9.51, 18.98], [-2.24, 9.51, 21.22], [-4.48, 7.92, 21.22], [-2.24, 6.34, 21.22], [-4.48, 6.34, 23.47], [-2.25, 11.09, 23.45], [-4.48, 9.5, 23.46], [-2.26, 9.52, 25.73], [-4.48, 7.92, 25.7], [-2.24, 6.38, 25.7], [-4.52, 6.2, 28.03], [-2.49, 11.18, 27.77], [-4.69, 9.44, 27.99], [-6.72, 9.42, 7.87], [0.0, 1.5, 7.96], [-6.72, 6.24, 7.59], [-4.48, 12.66, 10.01], [2.24, 4.74, 10.02], [0.0, 3.18, 10.02], [2.24, 3.17, 12.26], [0.0, 1.58, 12.26], [-6.72, 6.34, 12.26], [0.0, 0.0, 14.5], [2.24, 4.75, 14.5], [0.0, 3.17, 14.5], [2.24, 3.17, 16.74], [0.0, 1.58, 16.74], [-6.72, 6.34, 16.74], [0.0, 0.0, 18.98], [2.24, 4.75, 18.98], [0.0, 3.17, 18.98], [2.24, 3.17, 21.22], [0.0, 1.58, 21.22], [-6.72, 6.34, 21.22], [-4.49, 12.67, 23.45], [2.24, 4.76, 23.44], [-0.01, 3.17, 23.46], [-6.69, 9.51, 25.66], [-0.03, 1.56, 25.7], [-6.74, 6.36, 25.67], [4.36, 6.38, 28.06], [2.19, 4.86, 27.9], [0.07, 3.25, 27.74], [-2.24, 3.08, 7.87], [0.0, 7.84, 7.96], [2.24, 6.24, 7.59], [0.0, 6.32, 10.01], [-2.24, 4.74, 10.02], [-4.48, 3.18, 10.02], [-2.24, 3.17, 12.26], [0.0, 7.92, 12.26], [2.24, 6.34, 12.26], [0.0, 6.34, 14.5], [-2.24, 4.75, 14.5], [0.0, 9.51, 14.5], [-2.24, 3.17, 16.74], [0.0, 7.92, 16.74], [2.24, 6.34, 16.74], [0.0, 6.34, 18.98], [-2.24, 4.75, 18.98], [0.0, 9.51, 18.98], [-2.24, 3.17, 21.22], [0.0, 7.92, 21.22], [2.24, 6.34, 21.22], [-0.01, 6.35, 23.47], [-2.24, 4.77, 23.45], [-4.49, 3.18, 23.45], [-2.27, 3.2, 25.69], [-0.0, 7.96, 25.68], [2.21, 6.34, 25.69], [-0.01, 6.58, 28.05], [-2.12, 4.84, 27.86], [-4.34, 3.18, 28.0], [0.78, 8.64, 52.85], [0.93, 1.41, 52.22], [-3.47, 4.69, 52.27], [-3.58, 11.91, 52.92], [-2.62, 8.88, 50.68], [-2.77, 11.22, 50.78], [-4.94, 7.99, 50.64], [-5.0, 5.52, 50.5], [-3.83, 11.88, 48.71], [-3.81, 4.84, 48.57], [0.66, 1.69, 48.57], [0.75, 8.85, 48.5], [-4.87, 5.69, 46.65], [-4.95, 8.02, 46.56], [-2.71, 11.19, 46.56], [-2.73, 8.72, 46.47], [0.63, 8.72, 44.62], [0.66, 1.68, 44.53], [-3.83, 4.85, 44.53], [-3.74, 12.03, 44.44], [-2.62, 8.86, 42.6], [-2.7, 11.19, 42.5], [-4.95, 8.02, 42.51], [-4.97, 5.55, 42.41], [-3.85, 11.89, 40.57], [-3.83, 4.85, 40.48], [0.65, 1.68, 40.48], [0.74, 8.86, 40.38], [-4.87, 5.69, 38.54], [-4.95, 8.02, 38.45], [-2.71, 11.19, 38.45], [-2.73, 8.72, 38.36], [0.63, 8.72, 36.51], [0.66, 1.68, 36.42], [-3.83, 4.85, 36.42], [-3.74, 12.03, 36.33], [-2.66, 8.87, 34.53], [-2.82, 11.19, 34.34], [-5.0, 8.08, 34.34], [-5.09, 5.59, 34.36], [-3.91, 11.76, 32.32], [-3.86, 4.91, 32.54], [0.71, 1.57, 32.23], [0.74, 8.91, 32.34], [-4.63, 5.77, 30.52], [-4.64, 8.1, 30.47], [-2.42, 11.03, 30.38], [-2.35, 8.5, 30.3], [-5.95, 8.64, 52.85], [-1.31, 7.75, 52.22], [3.25, 4.69, 52.27], [-1.34, 5.57, 52.92], [-0.38, 2.54, 50.68], [-0.53, 4.89, 50.78], [1.79, 7.99, 50.64], [1.72, 5.52, 50.5], [-1.59, 5.54, 48.71], [2.91, 4.84, 48.57], [-1.58, 8.02, 48.57], [-5.97, 8.85, 48.5], [1.86, 5.69, 46.65], [1.78, 8.02, 46.56], [-0.47, 4.85, 46.56], [-0.49, 2.38, 46.47], [-6.09, 8.72, 44.62], [-1.59, 8.02, 44.53], [2.89, 4.85, 44.53], [-1.5, 5.69, 44.44], [-0.38, 2.52, 42.6], [-0.46, 4.85, 42.5], [1.77, 8.02, 42.51], [1.75, 5.55, 42.41], [-1.61, 5.55, 40.57], [2.9, 4.85, 40.48], [-1.59, 8.02, 40.48], [-5.99, 8.86, 40.38], [1.86, 5.69, 38.54], [1.78, 8.02, 38.45], [-0.47, 4.85, 38.45], [-0.49, 2.38, 38.36], [-6.09, 8.72, 36.51], [-1.59, 8.02, 36.42], [2.89, 4.85, 36.42], [-1.5, 5.69, 36.33], [-0.29, 2.44, 34.4], [-0.37, 4.75, 34.49], [1.83, 8.03, 34.41], [1.79, 5.55, 34.26], [-1.62, 5.44, 32.68], [2.71, 4.98, 32.12], [-1.54, 7.92, 32.52], [-5.99, 8.97, 32.16], [1.51, 5.65, 30.1], [1.5, 8.01, 30.3], [-1.0, 4.83, 30.34], [-0.61, 2.22, 30.1]], "largest_force_eV_per_A": 0.038}, "notes_on_the_results": {"warnings": ["The joined cell has next to no gap in r²SCAN, so the offsets depend on how the states there are filled."]}, "run_times": ["structure search with the learned potential PET-MAD and D3 (186 atoms): 238 s on 16 vCPUs (AMD EPYC).", "r²SCAN+rVV10 potentials and edges of a bulk crystal in our DFT code, 2 runs (3 to 8 atoms): 5 to 7 s each on 16 vCPUs (AMD EPYC).", "HSE06 band edges of a bulk crystal in our DFT code, 2 runs (3 to 8 atoms): 9 to 10 s each on 16 vCPUs (AMD EPYC).", "r²SCAN+rVV10 relaxation of a slab in our DFT code, 3 runs (90 to 186 atoms): 72 to 823 s each on 16 vCPUs (Intel Xeon).", "r²SCAN+rVV10 single point of a slab in our DFT code, 3 runs (90 to 186 atoms): 62 to 382 s each on 16 vCPUs (Intel Xeon)."]}